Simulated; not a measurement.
{"material": "F-43m TiPtGe(100) on C2/m Ga₂O₃(100)", "family": "junctions of semiconductors and insulators", "design": {"substrate": "Ga2O3", "film": "TiPtGe", "fit": 1}, "method": "One abrupt interface between two stoichiometric slabs in vacuum, at 0 K, with the film strained to the substrate. Indices are on the axes of each space group's standard setting. Each crystal was relaxed beforehand in r²SCAN+rVV10 in VASP. The learned potential PET-MAD ranked its faces and endings, and with D3 chose the arrangement, and but for magnetic metals and some other magnets set the film's thinning and inner displacements and each slab's far face, which DFT holds as they are. r²SCAN+rVV10 in our DFT code (PAW, 480 eV, dipole correction) relaxed up to 6 Å on each side of the interface, and the same atoms of each slab alone, for up to three pairs of endings. The values are those of the pair with the highest work of separation less the cost of its two cuts, which is the potential's less what the bare slabs gain in DFT. Band edges are those of the unstrained bulk crystals in HSE06, plus any spin–orbit shift from r²SCAN in VASP, lined up by the atoms' potentials in each slab's middle, and followed to the interface along any field there.", "check_against_measurements": {"summary": "The valence offsets were compared with published measurements on 103 pairs, whatever face was measured, and the conduction offsets on 40, many of them derived from measured gaps. They were 0.91 and 0.93 eV off (root mean square). Half of the valence offsets were within 0.38 eV, but 19 missed by over 1 eV, and the worst by 3.9 eV. Sorted afterwards, those with a face that is said to be made neutral by a partly filled plane, or with a warning of a field, did no better than predicting no change, and those with a gap of over 6 eV were about 1.2 eV off. The work and the dipole are unchecked. About a fifth of the library was added after this comparison: most of its magnets, ordered alloys and semimetals, every crystal of over 24 atoms, and those with Pr, Nd or a noble gas.", "properties": {"valence offset": {"bar": "missed, with a mean error in a change of 0.92 eV, against a bar of 0.35 and 1.76 for predicting no change", "least_change_taken_as_resolved": "0.95 eV"}, "conduction offset": {"bar": "missed, with a mean error in a change of 0.70 eV, against a bar of 0.35 and 1.42 for predicting no change", "least_change_taken_as_resolved": "0.95 eV"}}}, "known_limit": "Our DFT code often warns that a k-mesh, which is shifted off Γ, lacks the crystal's symmetry. For 107 bulk crystals with that warning, the HSE06 gaps were within 0.1 eV of VASP's. Its effect on the slabs is untested.", "warnings": ["Nothing tests how far the two crystals would react in time, or whether this interface could be grown. Other faces, endings or oxygen contents can give very different values."], "caution": "Some of these results are doubtful; see the notes after them.", "substrate": {"formula": "Ga2O3", "space_group": "C2/m", "lattice_lengths_A": [12.235, 3.04, 5.807], "face": "(100)", "cells_in_the_ending": 1, "outer_planes_before_relaxing": "GaO₂, Ga at 1.0 Å, O₂ at 2.1 Å", "on_the_relaxed_bare_face": "each element's outermost atom lies at a depth of 0.0 Å for O and 0.3 Å for Ga", "hse06_gap_eV": 4.17, "r2scan_rvv10_gap_without_spin_orbit_coupling_eV": 2.97, "spin_orbit_coupling_included": true, "bare_ionisation_energy_eV": 8.14, "bare_electron_affinity_eV": 3.97}, "film": {"formula": "TiPtGe", "space_group": "F-43m", "lattice_lengths_A": [5.937, 5.937, 5.937], "face": "(100)", "cells_in_the_ending": 2, "outer_planes_before_relaxing": "Pt, Ti₂Ge₂ at 1.5 Å, Pt₂ at 3.0 Å", "on_the_relaxed_bare_face": "each element's outermost atom lies at a depth of 0.0 Å for Pt, 1.0 Å for Ge and 1.1 Å for Ti", "note": "The lattice lengths are the unstrained crystal's, and the bare levels the strained film's.", "hse06_gap_eV": 1.5, "r2scan_rvv10_gap_without_spin_orbit_coupling_eV": 1.1, "spin_orbit_coupling_included": true, "bare_ionisation_energy_eV": 4.88, "bare_electron_affinity_eV": 3.38}, "fit": "2 cells of TiPtGe(100) on 2 of Ga₂O₃(100), with [001] along [001], in 35.3 Å² and 128 atoms; the film is strained by +2.4% and −2.2% in the plane and +0.0% along its normal", "values": {"valence_offset_eV": 3.47, "conduction_offset_eV": 0.8, "work_of_separation_J_per_m2": 0.84, "shortest_distance_across_A": 2.3, "interface_dipole_eV": 0.21, "alignment": "staggered (type II), with the lower conduction edge in Ga₂O₃ and the higher valence edge in TiPtGe"}, "standard_errors": {}, "definitions": {"valence_offset_eV": "The film's valence edge less the substrate's.", "conduction_offset_eV": "The film's conduction edge less the substrate's.", "work_of_separation_J_per_m2": "The energy to part the interface into two relaxed slabs, with the film still strained.", "shortest_distance_across_A": "The shortest distance between an atom of the substrate and one of the film.", "interface_dipole_eV": "How far joining raises the film's levels against the substrate's, from where a common vacuum level puts them."}, "search": ["the learned potential PET-MAD, with D3's dispersion, relaxed 32 placings, and has a work of separation of 1.04 J/m² for this one", "Ga₂O₃ ends, before relaxing and in one cell of its face, in GaO₂, Ga at 1.0 Å, O₂ at 2.1 Å", "TiPtGe(100) is made neutral by a partly filled outer plane, and ends, before relaxing and in 2 cells of its face, in Pt, Ti₂Ge₂ at 1.5 Å, Pt₂ at 3.0 Å"], "other_endings": [], "bonding": "shortest distance across 2.30 Å (Ti–O, the film's atom first); contacts within 1.17 times their covalent radii and 0.7 Å of both atoms' shortest: Ti–O 5.7 per nm² at 2.30–2.33 Å, Pt–Ga 5.7 per nm² at 2.90–2.91 Å", "structure": {"cell_A": [[0.0, 5.807, 0.0], [-6.079, 0.0, 0.0], [0.0, 0.0, 60.48]], "symbols": "O O Ga Ga O O Ga Ga O O O O Ga Ga O O Ga Ga O O O O Ga Ga O O Ga Ga O O O O Ga Ga O O Ga Ga O O O O Ga Ga O O Ga Ga O O O O Ga Ga O O Ga Ga O O O O Ga Ga O O Ga Ga O O O O Ga Ga O O Ga Ga O O Pt Ti Ge Ti Ge Pt Pt Ti Ge Ti Ge Pt Pt Ti Ge Ti Ge Pt Pt Ti Ge Ti Ge Pt Pt Ti Ge Ti Ge Pt Pt Ti Ge Ti Ge Pt Pt Ti Ge Ti Ge Pt Pt Ti Ge Ti Ge Pt", "substrate_atoms": 80, "positions_from_the_learned_potential_A": [[-1.52, 1.22, 7.1], [-1.52, 4.52, 7.12], [-3.04, 5.78, 7.38], [-1.52, 2.87, 7.98], [-3.04, 2.85, 9.04], [-3.04, 5.8, 9.27], [-1.52, 5.77, 10.28], [-0.0, 2.96, 10.99], [-1.52, 4.15, 11.12], [-1.52, 1.57, 11.19], [-3.04, 2.75, 13.01], [-0.0, 0.14, 13.1], [-1.52, 1.35, 13.18], [-3.04, 4.34, 13.99], [-1.52, 4.3, 15.02], [-1.52, 1.48, 15.11], [-3.04, 1.44, 16.15], [-1.52, 4.43, 16.95], [-3.04, 5.64, 17.03], [-3.04, 3.03, 17.12], [-1.52, 4.21, 18.95], [-1.52, 1.6, 19.04], [-3.04, 2.81, 19.12], [-1.52, 5.8, 19.93], [-3.04, 5.76, 20.97], [-3.04, 2.94, 21.05], [-1.52, 2.9, 22.09], [-0.0, 0.08, 22.9], [-1.52, 1.29, 22.98], [-1.52, 4.49, 23.06], [-3.04, 5.65, 24.91], [-6.08, 3.1, 24.99], [-1.52, 4.28, 25.04], [-3.05, 1.45, 25.79], [-1.52, 1.43, 26.82], [-1.52, 4.38, 27.03], [-3.02, 4.38, 28.08], [-1.52, 1.46, 28.7], [-3.11, 2.78, 29.18], [-3.02, 0.29, 28.79], [-4.56, 1.22, 7.1], [-4.56, 4.52, 7.12], [-0.0, 5.78, 7.38], [-4.56, 2.87, 7.98], [-0.0, 2.85, 9.04], [-0.0, 5.8, 9.27], [-4.56, 5.77, 10.28], [-3.04, 2.96, 10.99], [-4.56, 4.15, 11.12], [-4.56, 1.57, 11.19], [-6.08, 2.75, 13.01], [-3.04, 0.14, 13.1], [-4.56, 1.35, 13.18], [-6.08, 4.34, 13.99], [-4.56, 4.3, 15.02], [-4.56, 1.48, 15.11], [-6.08, 1.44, 16.15], [-4.56, 4.43, 16.95], [-6.08, 5.64, 17.03], [-6.08, 3.03, 17.12], [-4.56, 4.21, 18.95], [-4.56, 1.6, 19.04], [-6.08, 2.81, 19.12], [-4.56, 5.8, 19.93], [-6.08, 5.76, 20.97], [-6.08, 2.94, 21.05], [-4.56, 2.9, 22.09], [-3.04, 0.08, 22.9], [-4.56, 1.29, 22.98], [-4.56, 4.49, 23.06], [-6.08, 5.66, 24.92], [-3.04, 3.09, 25.0], [-4.56, 4.29, 25.05], [-6.07, 1.48, 25.79], [-4.56, 1.43, 26.84], [-4.56, 4.38, 27.07], [-0.01, 4.36, 28.09], [-4.56, 1.46, 28.74], [-0.02, 2.63, 28.76], [-6.0, 0.15, 29.2], [-4.57, 1.47, 53.38], [-0.13, 3.06, 52.28], [-0.1, 5.74, 52.39], [-2.9, 5.7, 52.28], [-2.95, 3.0, 52.39], [-1.52, 1.47, 50.82], [-4.56, 4.37, 50.82], [-3.04, 2.93, 49.38], [-3.03, 0.02, 49.35], [-0.0, 0.01, 49.38], [-6.08, 2.92, 49.35], [-4.56, 1.47, 47.89], [-1.52, 4.37, 47.89], [-6.08, 2.92, 46.41], [-6.08, 0.02, 46.41], [-3.04, 0.02, 46.41], [-3.04, 2.92, 46.41], [-1.52, 1.47, 44.92], [-4.56, 4.37, 44.92], [-3.04, 2.92, 43.44], [-3.04, 0.02, 43.44], [-6.08, 0.02, 43.44], [-6.08, 2.92, 43.44], [-4.56, 1.47, 41.96], [-1.52, 4.37, 41.96], [-6.08, 2.92, 40.47], [-6.08, 0.02, 40.47], [-3.04, 0.02, 40.47], [-3.04, 2.92, 40.47], [-1.52, 1.47, 38.99], [-4.56, 4.37, 38.99], [-3.04, 2.92, 37.51], [-3.04, 0.02, 37.51], [-6.08, 0.02, 37.51], [-6.08, 2.92, 37.51], [-4.56, 1.47, 36.02], [-1.52, 4.37, 36.02], [-6.08, 2.91, 34.56], [-6.07, 0.02, 34.55], [-3.03, 0.02, 34.56], [-3.04, 2.91, 34.54], [-1.51, 1.47, 33.07], [-4.56, 4.37, 33.09], [-3.21, 2.78, 31.48], [-3.13, 0.1, 31.67], [-5.9, 0.15, 31.48], [-5.98, 2.84, 31.66], [-1.52, 4.37, 30.59]], "relaxed_positions_A": [[-1.52, 1.22, 7.1], [-1.52, 4.52, 7.12], [-3.04, 5.78, 7.38], [-1.52, 2.87, 7.98], [-3.04, 2.85, 9.04], [-3.04, 5.8, 9.27], [-1.52, 5.77, 10.28], [-0.0, 2.96, 10.99], [-1.52, 4.15, 11.12], [-1.52, 1.57, 11.19], [-3.04, 2.75, 13.01], [0.0, 0.14, 13.1], [-1.52, 1.35, 13.18], [-3.04, 4.34, 13.99], [-1.52, 4.3, 15.02], [-1.52, 1.48, 15.11], [-3.04, 1.44, 16.15], [-1.52, 4.43, 16.95], [-3.04, 5.64, 17.03], [-3.04, 3.03, 17.12], [-1.52, 4.21, 18.95], [-1.52, 1.6, 19.04], [-3.04, 2.81, 19.12], [-1.52, 5.8, 19.93], [-3.04, 5.76, 20.97], [-3.04, 2.94, 21.05], [-1.52, 2.9, 22.09], [0.0, 0.08, 22.9], [-1.52, 1.29, 22.98], [-1.52, 4.49, 23.06], [-3.04, 5.66, 24.88], [-6.08, 3.1, 24.95], [-1.52, 4.28, 25.06], [-3.04, 1.45, 25.8], [-1.52, 1.44, 26.82], [-1.52, 4.39, 27.02], [-3.02, 4.38, 28.1], [-1.52, 1.47, 28.71], [-3.12, 2.77, 29.17], [-3.03, 0.3, 28.76], [-4.56, 1.22, 7.1], [-4.56, 4.52, 7.12], [-0.0, 5.78, 7.38], [-4.56, 2.87, 7.98], [-0.0, 2.85, 9.04], [-0.0, 5.8, 9.27], [-4.56, 5.77, 10.28], [-3.04, 2.96, 10.99], [-4.56, 4.15, 11.12], [-4.56, 1.57, 11.19], [-6.08, 2.75, 13.01], [-3.04, 0.14, 13.1], [-4.56, 1.35, 13.18], [-6.08, 4.34, 13.99], [-4.56, 4.3, 15.02], [-4.56, 1.48, 15.11], [-6.08, 1.44, 16.15], [-4.56, 4.43, 16.95], [-6.08, 5.64, 17.03], [-6.08, 3.03, 17.12], [-4.56, 4.21, 18.95], [-4.56, 1.6, 19.04], [-6.08, 2.81, 19.12], [-4.56, 5.8, 19.93], [-6.08, 5.76, 20.97], [-6.08, 2.94, 21.05], [-4.56, 2.9, 22.09], [-3.04, 0.08, 22.9], [-4.56, 1.29, 22.98], [-4.56, 4.49, 23.06], [-6.08, 5.67, 24.89], [-3.04, 3.08, 24.98], [-4.56, 4.29, 25.08], [-6.08, 1.49, 25.79], [-4.56, 1.43, 26.82], [-4.56, 4.38, 27.06], [-0.02, 4.36, 28.1], [-4.56, 1.46, 28.72], [-0.01, 2.62, 28.73], [-6.0, 0.16, 29.19], [-4.57, 1.47, 53.41], [-0.13, 3.05, 52.31], [-0.1, 5.74, 52.41], [-2.9, 5.7, 52.31], [-2.95, 2.99, 52.41], [-1.52, 1.47, 50.84], [-4.56, 4.37, 50.85], [-3.03, 2.92, 49.4], [-3.03, 0.01, 49.38], [-0.0, 0.01, 49.4], [-6.07, 2.91, 49.38], [-4.56, 1.46, 47.92], [-1.52, 4.37, 47.92], [-6.08, 2.91, 46.43], [-6.08, 0.01, 46.43], [-3.04, 0.01, 46.43], [-3.04, 2.91, 46.43], [-1.52, 1.46, 44.95], [-4.56, 4.37, 44.95], [-3.04, 2.91, 43.47], [-3.04, 0.01, 43.47], [-6.08, 0.01, 43.47], [-6.08, 2.91, 43.47], [-4.56, 1.46, 41.98], [-1.52, 4.37, 41.98], [-6.08, 2.91, 40.5], [-6.08, 0.01, 40.5], [-3.04, 0.01, 40.5], [-3.04, 2.91, 40.5], [-1.52, 1.46, 39.01], [-4.56, 4.37, 39.01], [-3.04, 2.91, 37.53], [-3.04, 0.01, 37.53], [-6.08, 0.01, 37.53], [-6.08, 2.91, 37.53], [-4.56, 1.46, 36.05], [-1.52, 4.37, 36.05], [-6.08, 2.91, 34.58], [-6.08, 0.01, 34.56], [-3.04, 0.02, 34.58], [-3.03, 2.91, 34.56], [-1.52, 1.46, 33.1], [-4.56, 4.36, 33.13], [-3.21, 2.78, 31.49], [-3.14, 0.09, 31.68], [-5.9, 0.15, 31.49], [-5.97, 2.83, 31.68], [-1.52, 4.36, 30.59]], "largest_force_eV_per_A": 0.029}, "notes_on_the_results": {"warnings": ["Alone, the slab of TiPtGe has states deep in its gap, as a face that isn't fully reconstructed does. Its bare levels, the dipole and the work may therefore be far from a real surface's, and so may the line-up where the crystals hardly bond.", "The joined cell has next to no gap in r²SCAN, so the offsets depend on how the states there are filled."]}, "run_times": ["structure search with the learned potential PET-MAD and D3 (128 atoms): 277 s on 16 vCPUs (AMD EPYC).", "r²SCAN+rVV10 potentials and edges of a bulk crystal in our DFT code, 2 runs (3 to 10 atoms): 5 to 6 s each on 16 vCPUs (AMD EPYC).", "HSE06 band edges of a bulk crystal in our DFT code, 2 runs (3 to 10 atoms): 8 to 10 s each on 16 vCPUs (AMD EPYC).", "r²SCAN+rVV10 relaxation of a slab in our DFT code, 3 runs (48 to 128 atoms): 66 to 417 s each on 16 vCPUs (AMD EPYC).", "r²SCAN+rVV10 single point of a slab in our DFT code, 3 runs (48 to 128 atoms): 39 to 189 s each on 16 vCPUs (AMD EPYC, Intel Xeon)."]}